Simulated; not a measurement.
{"formula": "MgZn", "space_group": "Cmcm", "property": "plasma frequency and Fermi velocity", "method": {"name": "r²SCAN", "program": "The DFT code and BoltzTraP2 26.3.1", "known_error": "In our tests on 28 metals, its plasma frequencies missed the measured ones by 13% in the median and were mostly too high, most of all in the magnets Fe and FeSn, at 1.7 and 2.6 times the measured."}, "notes": ["BoltzTraP2 interpolated the bands from 1197 irreducible k-points. The sums over the Fermi surface are at 300 K, without spin–orbit coupling. The plasma frequency is Drude's, unscreened. All electrons are taken to have one mean free path λ, which isn't calculated. Correlations that make electrons heavier are left out."], "values": {"plasma_frequency_eV": 7.41, "rms_fermi_velocity_1e5_m_per_s": 11.6, "resistivity_times_mean_free_path_1e-16_ohm_m2": 10.8, "lowest_plasma_frequency_eV": 6.2, "highest_plasma_frequency_eV": 7.96, "resistivity_times_mean_free_path_along_best_axis_1e-16_ohm_m2": 9.28, "resistivity_times_mean_free_path_along_worst_axis_1e-16_ohm_m2": 14.6}, "structure": {"cell": {"a": 3.152, "b": 10.401, "c": 4.328}, "sites": [["Mg", "4c", 0, 0.1628, 0.25], ["Zn", "4c", 0, 0.4337, 0.25]], "relaxed_in": "r²SCAN", "starting_structure": "a guess, made by putting other elements into another crystal's structure, and relaxing or resizing it with learned potentials"}, "ground_state": {"method": "r²SCAN", "program": "dft", "energy_above_hull_meV_per_atom": 26, "magnetic_order": "none"}, "notes_on_the_results": {"notes": ["The plasma frequency is 7.96 eV along c, 7.93 along a and 6.20 along b, with a root mean square of 7.41. On their own k-mesh, these sums have 0.28 states per eV and atom at the Fermi level.", "The resistivity times λ is 9.28 × 10⁻¹⁶ Ω m² along c, 9.83 along a and 14.6 along b, with a harmonic mean of 10.8.", "The remaining notes are on the crystal's structure and ground state.", "Another structure of this formula, one built by analogy with a form of MgCo, in space group Fd-3m, lies 23 meV per atom below the crystal."]}, "run_times": {"this_property": ["r²SCAN single point with band energies, 4 runs (4 atoms, 648 k-points): from 12 s (bands at 192 k-points) to 15 s (bands at 320 k-points) on 4 vCPUs (AMD EPYC), summing to 54 s.", "r²SCAN single point with band energies (4 atoms, 648 k-points, bands at 1,197 k-points): 8 s on 16 vCPUs (AMD EPYC).", "BoltzTraP2, band interpolation and Boltzmann transport, 3 runs (4 atoms, 4 bands): from 7 s (192 irreducible k-points) to 11 s (1,197 irreducible k-points) on 4 vCPUs (AMD EPYC), summing to 26 s.", "Together these used 7.5 vCPU-minutes."]}}